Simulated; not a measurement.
{"formula": "FrCuAu2S2", "space_group": "C2/m", "property": "relaxed structure and formation energy", "method": {"name": "r²SCAN+rVV10", "program": "dft", "known_error": "On compounds with a large volume per atom in our tests, it missed measured formation enthalpies by 0.06 eV per atom and volumes by 1.7% on average."}, "notes": ["A learned potential took the relaxation's first steps, and DFT finished it. No distortion of lower symmetry was looked for, except any that an order of spins or orbitals brings, so the crystal may be unstable against one.", "The values with spin–orbit coupling rest on a further run, with no atom moved. All the others leave it out.", "The hull is built from a list of measured and predicted phases of these elements, in the same method. Most of those were relaxed by a learned potential and then loosely by DFT, which in a few left the potential's cell as it was.", "Our list of phases has no other structure of this formula, so none was compared.", "Nearly all the compounds of Fr from which the hull is built are copies of like elements' compounds, so a missing competing phase is likelier than usual.", "Francium has no stable isotope, so this crystal is radioactive.", "r²SCAN+rVV10 puts Cu's and Ag's filled d levels too high, so such a compound's gap is typically 0.6 to 1.1 eV too narrow, and can close."], "values": {"formation_energy_eV_per_atom": -0.53, "energy_above_hull_meV_per_atom": 8, "band_gap_eV": 1.44, "gap_is_direct": false, "least_direct_gap_eV": 1.84, "density_g_per_cm3": 7.35, "volume_Å3_per_atom": 28.04, "magnetic_order": "none", "formation_energy_with_spin_orbit_eV_per_atom": -0.521, "band_gap_with_spin_orbit_eV": 1.35, "least_direct_gap_with_spin_orbit_eV": 1.73, "dimensions_of_bonding": 3, "is_polar": false, "nearest_neighbours_Å": {"Cu–S": 2.15, "Au–S": 2.34, "Fr–S": 3.58}, "neighbours": {"Fr": "6 S (2 at 3.58 and 4 at 3.69 Å)", "Cu": "2 S at 2.15 Å (180° apart) and 4 Au at 2.86 Å", "Au": "2 S at 2.34 Å (180° apart) and 2 Cu at 2.86 Å", "S": "1 Cu at 2.15 Å, 2 Au at 2.34 Å and 3 Fr (1 at 3.58 and 2 at 3.69 Å) [SCuAu₂Fr₃ octahedron, angles 78 to 117°]"}, "shortest_distances_of_other_pairs_Å": {"Au–Au": 3.15, "Fr–Au": 3.94}, "lowest_mixture_of_other_formulas": [{"formula": "FrCu3S3", "space_group": "Pm-3n", "share_of_atoms": 0.389, "formation_energy_eV_per_atom": -0.59, "structure_is_by_analogy": true}, {"formula": "Fr4Au6S5", "space_group": "P31m", "share_of_atoms": 0.278, "formation_energy_eV_per_atom": -0.711, "structure_is_by_analogy": true}, {"formula": "FrAu3S2", "space_group": "P-3m1", "share_of_atoms": 0.222, "formation_energy_eV_per_atom": -0.5, "structure_is_by_analogy": true}, {"formula": "Au", "share_of_atoms": 0.111}], "energy_above_that_mixture_meV_per_atom": 8}, "structure": {"cell": {"a": 9.546, "b": 6.3, "c": 5.6, "beta": 92.25}, "sites": [["Fr", "2a", 0, 0, 0], ["Cu", "2d", 0, 0.5, 0.5], ["Au", "4f", 0.25, 0.25, 0.5], ["S", "4i", 0.3446, 0, 0.7686]], "relaxed_in": "r²SCAN+rVV10", "before_relaxation": {"source": "a guess, made by putting other elements into another crystal's structure, with its cell estimated from like compounds, by learned potentials and a fit to DFT's volumes", "space_group": "C2/m", "cell": {"a": 9.77, "b": 6.354, "c": 5.645, "beta": 91.08}, "sites": [["Fr", "2a", 0, 0, 0], ["Cu", "2d", 0, 0.5, 0.5], ["Au", "4f", 0.25, 0.25, 0.5], ["S", "4i", 0.3418, 0, 0.7657]]}}, "notes_on_the_results": {"notes": ["The formation energy is relative to bcc Fr (a calculated form, as the solid has never been made), fcc Cu, fcc Au and orthorhombic S₈.", "The relaxed crystal is itself among the listed phases, one built by analogy with a form of CsCuAu₂S₂.", "No moments survive from a start with parallel spins.", "The band gap is indirect, from the zone-boundary point k = (0, 0, 0.5) to the zone-boundary point k = (1, 0, 0). The least direct gap lies at the zone-boundary point k = (0, 0, 0.5). Here k is in the reciprocal axes of the conventional cell."]}, "run_times": {"relaxation_and_ground_state": ["The learned potential PET-MAD, first guess at the structure, which DFT may not use (6 atoms): 18 s on 4 vCPUs (Intel Xeon).", "r²SCAN+rVV10 single point, 3 runs (6 atoms): from 26 s (32 k-points) to 58 s (240 k-points) on 4 vCPUs (Intel Xeon), summing to 2.0 min.", "r²SCAN+rVV10 relaxation (6 atoms, 50 k-points, 8 steps): 2.9 min on 4 vCPUs (Intel Xeon).", "r²SCAN+rVV10 single point with band energies, 2 runs (6 atoms, 60 k-points): 25 s (bands at 122 k-points) and 32 s (bands at 20 k-points) on 4 vCPUs (Intel Xeon).", "r²SCAN+rVV10+SOC single point with band energies (6 atoms, 32 k-points, bands at 10 k-points): 1.8 min on 4 vCPUs (Intel Xeon).", "Together these used 32 vCPU-minutes."]}}